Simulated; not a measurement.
{"material": "Fm-3m CaTe(100) on P4mm BaTiO₃(100)", "family": "junctions of semiconductors and insulators", "design": {"substrate": "BaTiO3", "film": "CaTe", "fit": 1}, "method": "One abrupt interface between two stoichiometric slabs in vacuum, at 0 K, with the film strained to the substrate. Indices are on the axes of each space group's standard setting. Each crystal was relaxed beforehand in r²SCAN+rVV10 in VASP. The learned potential PET-MAD ranked its faces and endings, and with D3 chose the arrangement, and but for magnetic metals and some other magnets set the film's thinning and inner displacements and each slab's far face, which DFT holds as they are. r²SCAN+rVV10 in our DFT code (PAW, 480 eV, dipole correction) relaxed up to 6 Å on each side of the interface, and the same atoms of each slab alone, for up to three pairs of endings. The values are those of the pair with the highest work of separation less the cost of its two cuts, which is the potential's less what the bare slabs gain in DFT. Band edges are those of the unstrained bulk crystals in HSE06, plus any spin–orbit shift from r²SCAN in VASP, lined up by the atoms' potentials in each slab's middle, and followed to the interface along any field there.", "check_against_measurements": {"summary": "The valence offsets were compared with published measurements on 103 pairs, whatever face was measured, and the conduction offsets on 40, many of them derived from measured gaps. They were 0.91 and 0.93 eV off (root mean square). Half of the valence offsets were within 0.38 eV, but 19 missed by over 1 eV, and the worst by 3.9 eV. Sorted afterwards, those with a face that is said to be made neutral by a partly filled plane, or with a warning of a field, did no better than predicting no change, and those with a gap of over 6 eV were about 1.2 eV off. The work and the dipole are unchecked. About a fifth of the library was added after this comparison: most of its magnets, ordered alloys and semimetals, every crystal of over 24 atoms, and those with Pr, Nd or a noble gas.", "properties": {"valence offset": {"bar": "missed, with a mean error in a change of 0.92 eV, against a bar of 0.35 and 1.76 for predicting no change", "least_change_taken_as_resolved": "0.95 eV"}, "conduction offset": {"bar": "missed, with a mean error in a change of 0.70 eV, against a bar of 0.35 and 1.42 for predicting no change", "least_change_taken_as_resolved": "0.95 eV"}}}, "known_limit": "Our DFT code often warns that a k-mesh, which is shifted off Γ, lacks the crystal's symmetry. For 107 bulk crystals with that warning, the HSE06 gaps were within 0.1 eV of VASP's. Its effect on the slabs is untested.", "warnings": ["Nothing tests how far the two crystals would react in time, or whether this interface could be grown. Other faces, endings or oxygen contents can give very different values."], "caution": "Some of these results are doubtful; see the notes after them.", "substrate": {"formula": "BaTiO3", "space_group": "P4mm", "lattice_lengths_A": [3.976, 3.976, 4.038], "face": "(100)", "cells_in_the_ending": 1, "outer_planes_before_relaxing": "TiO₂, BaO at 2.0 Å", "on_the_relaxed_bare_face": "each element's outermost atom lies at a depth of 0.0 Å for O, 0.1 Å for Ti and 1.9 Å for Ba", "hse06_gap_eV": 3.28, "r2scan_rvv10_gap_without_spin_orbit_coupling_eV": 2.21, "spin_orbit_coupling_included": true, "bare_ionisation_energy_eV": 7.46, "bare_electron_affinity_eV": 4.17}, "film": {"formula": "CaTe", "space_group": "Fm-3m", "lattice_lengths_A": [6.36, 6.36, 6.36], "face": "(100)", "cells_in_the_ending": 1, "outer_planes_before_relaxing": "CaTe, CaTe at 3.2 Å", "on_the_relaxed_bare_face": "each element's outermost atom lies at a depth of 0.0 Å for Te and 0.2 Å for Ca", "note": "The lattice lengths are the unstrained crystal's, and the bare levels the strained film's.", "hse06_gap_eV": 2.02, "r2scan_rvv10_gap_without_spin_orbit_coupling_eV": 1.9, "spin_orbit_coupling_included": true, "bare_ionisation_energy_eV": 4.66, "bare_electron_affinity_eV": 2.63}, "fit": "4 cells of CaTe(100) on 5 of BaTiO₃(100), with [01-1] along [02-1], in 80.3 Å² and 173 atoms; the film is strained by +0.4% and −1.1% in the plane and +0.4% along its normal", "values": {"valence_offset_eV": 3.14, "conduction_offset_eV": 1.88, "work_of_separation_J_per_m2": 0.66, "shortest_distance_across_A": 2.39, "interface_dipole_eV": 0.33, "alignment": "staggered (type II), with the lower conduction edge in BaTiO₃ and the higher valence edge in CaTe"}, "standard_errors": {"valence_offset_eV": 0.2, "conduction_offset_eV": 0.2, "interface_dipole_eV": 0.2}, "definitions": {"valence_offset_eV": "The film's valence edge less the substrate's.", "conduction_offset_eV": "The film's conduction edge less the substrate's.", "work_of_separation_J_per_m2": "The energy to part the interface into two relaxed slabs, with the film still strained.", "shortest_distance_across_A": "The shortest distance between an atom of the substrate and one of the film.", "interface_dipole_eV": "How far joining raises the film's levels against the substrate's, from where a common vacuum level puts them.", "standard_errors": "Rough allowances for tied endings, a field in a slab, charge in r²SCAN's bands or a semimetal's gap on the k-mesh. They aren't statistical, and leave out the method's own error."}, "search": ["the learned potential PET-MAD, with D3's dispersion, relaxed 32 placings of 2 pairs of endings, and has a work of separation of 0.81 J/m² for this one", "BaTiO₃ ends, before relaxing and in one cell of its face, in TiO₂, BaO at 2.0 Å", "CaTe ends, before relaxing and in one cell of its face, in CaTe, CaTe at 3.2 Å"], "other_endings": ["in the same DFT with BaTiO₃ ending in BaO, TiO₂ at 2.0 Å, which ranks 0.20 J/m² behind: valence offset +1.02 eV, conduction offset −0.24 eV, dipole +1.84 eV and work of separation 0.46 J/m², with a bare ionisation energy of 3.83 eV for BaTiO₃ and Ca–O nearest across (its joined cell's furthest atom, of O, moved 0.76 Å; less sure, for the start of a reaction or of mixing)"], "bonding": "shortest distance across 2.39 Å (Ca–O, the film's atom first); contacts within 1.17 times their covalent radii and 0.7 Å of both atoms' shortest: Ca–O 7.5 per nm² at 2.39–2.81 Å, Te–Ti 5.0 per nm² at 3.01–3.10 Å, Ca–Ti 1.2 per nm² at 3.48 Å", "structure": {"cell_A": [[-7.952, 4.038, 0.0], [-3.976, -8.076, 0.0], [0.0, 0.0, 50.4]], "symbols": "Ba O Ti O O Ba O Ti O O Ba O Ti O O Ba O Ti O O Ba O Ti O O Ba O Ti O O Ba O Ti O O Ba O Ti O O Ba O Ti O O Ba O Ti O O Ba O Ti O O Ba O Ti O O Ba O Ti O O Ba O Ti O O Ba O Ti O O Ba O Ti O O Ba O Ti O O Ba O Ti O O Ba O Ti O O Ba O Ti O O Ba O Ti O O Ba O Ti O O Ba O Ti O O Ba O Ti O O Ba O Ti O O Ca Te Ca Te Ca Te Ca Te Ca Te Ca Te Ca Te Ca Te Ca Te Ca Te Ca Te Ca Te Ca Te Ca Te Ca Te Ca Te Ca Te Ca Te Ca Te Ca Te Ca Te Ca Te Ca Te Ca Te", "substrate_atoms": 125, "positions_from_the_learned_potential_A": [[-7.94, -4.02, 6.9], [-5.97, -2.07, 6.86], [-5.95, -1.96, 8.75], [-5.97, -0.07, 8.76], [-7.96, -2.06, 8.77], [-7.95, -4.02, 10.81], [-5.97, -2.07, 10.8], [-5.96, -1.95, 12.77], [-5.96, -0.08, 12.77], [-7.95, -2.06, 12.77], [-7.95, -4.03, 14.75], [-5.96, -2.06, 14.75], [-5.96, -1.95, 16.74], [-5.96, -0.08, 16.74], [-7.95, -2.06, 16.74], [-7.95, -4.03, 18.73], [-5.96, -2.06, 18.73], [-6.03, -1.97, 20.69], [-5.94, -0.1, 20.74], [-7.91, -2.07, 20.73], [-8.01, -4.04, 22.71], [-5.95, -2.11, 22.75], [-6.23, -2.14, 24.67], [-6.04, -0.34, 24.85], [-8.03, -2.13, 24.71], [-7.94, 0.02, 6.9], [-5.97, 1.97, 6.86], [-5.95, 2.07, 8.75], [-9.94, -4.11, 8.76], [-7.96, 1.98, 8.77], [-7.95, 0.01, 10.81], [-5.97, 1.97, 10.8], [-5.96, 2.09, 12.77], [-9.94, -4.12, 12.77], [-7.95, 1.97, 12.77], [-7.95, 0.01, 14.75], [-5.96, 1.97, 14.75], [-5.96, 2.09, 16.74], [-9.94, -4.12, 16.74], [-7.95, 1.97, 16.74], [-7.95, 0.01, 18.73], [-5.96, 1.97, 18.73], [-6.0, 2.07, 20.66], [-9.92, -4.15, 20.71], [-7.9, 1.96, 20.73], [-7.95, 0.01, 22.72], [-5.95, 1.99, 22.8], [-5.93, 2.08, 24.71], [-9.93, -4.22, 25.03], [-7.81, 1.78, 24.83], [-3.97, -4.02, 6.9], [-2.0, -2.07, 6.86], [-1.97, -1.96, 8.75], [-1.99, -0.07, 8.76], [-3.98, -2.06, 8.77], [-3.97, -4.02, 10.81], [-1.99, -2.07, 10.8], [-1.99, -1.95, 12.77], [-1.99, -0.08, 12.77], [-3.98, -2.06, 12.77], [-3.98, -4.03, 14.75], [-1.99, -2.06, 14.75], [-1.99, -1.95, 16.74], [-1.99, -0.08, 16.74], [-3.98, -2.06, 16.74], [-3.98, -4.03, 18.73], [-1.99, -2.06, 18.73], [-2.04, -1.94, 20.69], [-1.97, -0.1, 20.72], [-3.92, -2.07, 20.74], [-3.95, -3.95, 22.78], [-1.94, -2.04, 22.77], [-1.91, -1.79, 24.68], [-1.89, 0.02, 24.56], [-3.66, -2.07, 25.08], [-3.97, 0.02, 6.9], [-5.97, -6.11, 6.86], [-5.95, -6.0, 8.75], [-5.97, -4.11, 8.76], [-3.98, 1.98, 8.77], [-3.97, 0.01, 10.81], [-5.97, -6.1, 10.8], [-5.96, -5.99, 12.77], [-5.96, -4.12, 12.77], [-3.98, 1.97, 12.77], [-3.98, 0.01, 14.75], [-5.96, -6.1, 14.75], [-5.96, -5.99, 16.74], [-5.96, -4.12, 16.74], [-3.98, 1.97, 16.74], [-3.98, 0.01, 18.73], [-5.96, -6.1, 18.73], [-6.02, -5.97, 20.64], [-5.96, -4.12, 20.7], [-3.95, 1.96, 20.72], [-4.05, -0.07, 22.8], [-5.94, -6.1, 22.59], [-6.01, -6.01, 24.39], [-5.93, -4.17, 24.58], [-3.88, 1.95, 24.58], [-3.97, -8.06, 6.9], [-9.95, -2.07, 6.86], [-9.92, -1.96, 8.75], [-9.94, -0.07, 8.76], [-3.98, -6.1, 8.77], [-3.97, -8.06, 10.81], [-9.94, -2.07, 10.8], [-9.94, -1.95, 12.77], [-9.94, -0.08, 12.77], [-3.98, -6.1, 12.77], [-3.98, -8.06, 14.75], [-9.94, -2.06, 14.75], [-9.94, -1.95, 16.74], [-9.94, -0.08, 16.74], [-3.98, -6.1, 16.74], [-3.98, -8.06, 18.73], [-9.94, -2.06, 18.73], [-10.01, -1.94, 20.69], [-9.92, -0.1, 20.74], [-3.93, -6.1, 20.71], [-11.89, -4.05, 22.7], [-9.93, -2.1, 22.72], [-10.1, -1.89, 24.62], [-9.79, -0.13, 24.7], [-3.97, -6.09, 24.57], [-2.93, -5.03, 43.38], [-9.89, -4.02, 43.54], [-9.89, -4.02, 40.33], [-2.93, -5.03, 40.28], [-2.93, -5.03, 37.13], [-9.89, -4.02, 37.13], [-9.89, -4.02, 33.93], [-2.93, -5.03, 33.93], [-2.88, -5.03, 30.72], [-9.89, -4.02, 30.76], [-9.89, -4.03, 27.49], [-2.87, -5.12, 27.61], [-6.91, -3.01, 43.38], [-5.92, -6.04, 43.54], [-5.91, -6.04, 40.33], [-6.91, -3.01, 40.28], [-6.91, -3.01, 37.13], [-5.92, -6.04, 37.13], [-5.92, -6.04, 33.93], [-6.91, -3.01, 33.93], [-6.91, -2.94, 30.72], [-5.93, -6.03, 30.83], [-5.9, -6.04, 27.83], [-6.83, -2.97, 27.58], [-0.94, -0.99, 43.38], [-7.9, 0.02, 43.54], [-7.9, 0.02, 40.33], [-0.94, -0.99, 40.28], [-0.95, -0.99, 37.13], [-7.9, 0.02, 37.13], [-7.9, 0.02, 33.93], [-0.95, -0.99, 33.93], [-0.94, -1.06, 30.72], [-7.91, 0.02, 30.8], [-7.93, 0.0, 26.42], [-1.01, -1.02, 27.61], [-4.92, 1.03, 43.38], [-3.93, -2.0, 43.54], [-3.92, -2.0, 40.33], [-4.92, 1.03, 40.28], [-4.92, 1.03, 37.13], [-3.93, -2.0, 37.13], [-3.93, -2.0, 33.93], [-4.92, 1.03, 33.93], [-4.99, 1.02, 30.7], [-3.93, -2.0, 30.75], [-3.91, -2.0, 27.42], [-5.0, 1.1, 27.55]], "relaxed_positions_A": [[-7.94, -4.02, 6.9], [-5.97, -2.07, 6.86], [-5.95, -1.96, 8.75], [-5.97, -0.07, 8.76], [-7.96, -2.06, 8.77], [-7.95, -4.02, 10.81], [-5.97, -2.07, 10.8], [-5.96, -1.95, 12.77], [-5.96, -0.08, 12.77], [-7.95, -2.06, 12.77], [-7.95, -4.03, 14.75], [-5.96, -2.06, 14.75], [-5.96, -1.95, 16.74], [-5.96, -0.08, 16.74], [-7.95, -2.06, 16.74], [-7.95, -4.03, 18.73], [-5.96, -2.06, 18.73], [-6.03, -1.96, 20.73], [-5.95, -0.1, 20.73], [-7.91, -2.07, 20.72], [-8.03, -4.04, 22.72], [-5.96, -2.1, 22.73], [-6.25, -2.13, 24.71], [-6.05, -0.33, 24.81], [-8.04, -2.11, 24.69], [-7.94, 0.02, 6.9], [-5.97, 1.97, 6.86], [-5.95, 2.07, 8.75], [-9.94, -4.11, 8.76], [-7.96, 1.98, 8.77], [-7.95, 0.01, 10.81], [-5.97, 1.97, 10.8], [-5.96, 2.09, 12.77], [-9.94, -4.12, 12.77], [-7.95, 1.97, 12.77], [-7.95, 0.01, 14.75], [-5.96, 1.97, 14.75], [-5.96, 2.09, 16.74], [-9.94, -4.12, 16.74], [-7.95, 1.97, 16.74], [-7.95, 0.01, 18.73], [-5.96, 1.97, 18.73], [-6.01, 2.08, 20.71], [-9.93, -4.15, 20.71], [-7.91, 1.96, 20.73], [-7.95, 0.02, 22.74], [-5.95, 1.99, 22.77], [-5.93, 2.08, 24.73], [-9.94, -4.22, 25.02], [-7.8, 1.79, 24.82], [-3.97, -4.02, 6.9], [-2.0, -2.07, 6.86], [-1.97, -1.96, 8.75], [-1.99, -0.07, 8.76], [-3.98, -2.06, 8.77], [-3.97, -4.02, 10.81], [-1.99, -2.07, 10.8], [-1.99, -1.95, 12.77], [-1.99, -0.08, 12.77], [-3.98, -2.06, 12.77], [-3.98, -4.03, 14.75], [-1.99, -2.06, 14.75], [-1.99, -1.95, 16.74], [-1.99, -0.08, 16.74], [-3.98, -2.06, 16.74], [-3.98, -4.03, 18.73], [-1.99, -2.06, 18.73], [-2.04, -1.93, 20.73], [-1.97, -0.1, 20.71], [-3.93, -2.07, 20.74], [-3.95, -3.94, 22.79], [-1.94, -2.04, 22.76], [-1.93, -1.78, 24.71], [-1.91, 0.02, 24.54], [-3.68, -2.05, 25.08], [-3.97, 0.02, 6.9], [-5.97, -6.11, 6.86], [-5.95, -6.0, 8.75], [-5.97, -4.11, 8.76], [-3.98, 1.98, 8.77], [-3.97, 0.01, 10.81], [-5.97, -6.1, 10.8], [-5.96, -5.99, 12.77], [-5.96, -4.12, 12.77], [-3.98, 1.97, 12.77], [-3.98, 0.01, 14.75], [-5.96, -6.1, 14.75], [-5.96, -5.99, 16.74], [-5.96, -4.12, 16.74], [-3.98, 1.97, 16.74], [-3.98, 0.01, 18.73], [-5.96, -6.1, 18.73], [-6.03, -5.97, 20.66], [-5.96, -4.12, 20.7], [-3.95, 1.96, 20.71], [-4.06, -0.06, 22.81], [-5.93, -6.11, 22.59], [-6.02, -6.0, 24.39], [-5.94, -4.16, 24.54], [-3.88, 1.95, 24.53], [-3.97, -8.06, 6.9], [-9.95, -2.07, 6.86], [-9.92, -1.96, 8.75], [-9.94, -0.07, 8.76], [-3.98, -6.1, 8.77], [-3.97, -8.06, 10.81], [-9.94, -2.07, 10.8], [-9.94, -1.95, 12.77], [-9.94, -0.08, 12.77], [-3.98, -6.1, 12.77], [-3.98, -8.06, 14.75], [-9.94, -2.06, 14.75], [-9.94, -1.95, 16.74], [-9.94, -0.08, 16.74], [-3.98, -6.1, 16.74], [-3.98, -8.06, 18.73], [-9.94, -2.06, 18.73], [-10.01, -1.93, 20.72], [-9.92, -0.09, 20.73], [-3.94, -6.1, 20.7], [-11.89, -4.05, 22.72], [-9.94, -2.1, 22.71], [-10.11, -1.86, 24.66], [-9.81, -0.11, 24.69], [-3.98, -6.08, 24.55], [-2.93, -5.03, 43.38], [-9.88, -4.02, 43.55], [-9.88, -4.02, 40.34], [-2.93, -5.03, 40.29], [-2.93, -5.04, 37.13], [-9.89, -4.03, 37.13], [-9.89, -4.03, 33.94], [-2.93, -5.04, 33.94], [-2.86, -5.04, 30.77], [-9.88, -4.03, 30.73], [-9.88, -4.02, 27.52], [-2.84, -5.14, 27.58], [-6.9, -3.02, 43.38], [-5.91, -6.04, 43.55], [-5.91, -6.04, 40.34], [-6.9, -3.01, 40.29], [-6.9, -3.02, 37.13], [-5.91, -6.04, 37.13], [-5.91, -6.04, 33.94], [-6.9, -3.02, 33.94], [-6.91, -2.94, 30.77], [-5.92, -6.04, 30.83], [-5.89, -6.04, 27.87], [-6.81, -2.97, 27.54], [-0.94, -1.0, 43.38], [-7.9, 0.01, 43.55], [-7.89, 0.02, 40.34], [-0.94, -0.99, 40.29], [-0.94, -1.0, 37.13], [-7.9, 0.01, 37.13], [-7.9, 0.01, 33.94], [-0.94, -1.0, 33.94], [-0.94, -1.07, 30.77], [-7.9, 0.01, 30.77], [-7.92, 0.04, 26.49], [-1.01, -1.03, 27.57], [-4.91, 1.02, 43.38], [-3.92, -2.0, 43.55], [-3.92, -2.0, 40.34], [-4.91, 1.03, 40.29], [-4.92, 1.02, 37.13], [-3.92, -2.01, 37.13], [-3.92, -2.01, 33.94], [-4.92, 1.02, 33.94], [-4.98, 1.02, 30.75], [-3.92, -2.01, 30.71], [-3.91, -2.01, 27.45], [-4.99, 1.13, 27.5]], "largest_force_eV_per_A": 0.031}, "notes_on_the_results": {"warnings": ["In r²SCAN's narrower gaps the two crystals' bands overlap, so charge that passes between them may make the offsets too small.", "The crystals have begun to react or mix, and the values include that. These atoms have lost at least half of their shortest bonds to their own crystal, and are bonded to the other: 1 O of BaTiO₃ (from Ti to Ca)."]}, "run_times": ["structure search with the learned potential PET-MAD and D3 (173 atoms): 387 s on 16 vCPUs (AMD EPYC).", "r²SCAN+rVV10 potentials and edges of a bulk crystal in our DFT code, 2 runs (2 to 5 atoms): 4 to 7 s each on 16 vCPUs (AMD EPYC, Intel Xeon).", "HSE06 band edges of a bulk crystal in our DFT code, 2 runs (2 to 5 atoms): 4 to 14 s each on 16 vCPUs (AMD EPYC, Intel Xeon).", "r²SCAN+rVV10 relaxation of a slab in our DFT code, 5 runs (48 to 173 atoms): 49 to 570 s each on 16 vCPUs (AMD EPYC).", "r²SCAN+rVV10 single point of a slab in our DFT code, 2 runs (173 atoms): 245 to 266 s each on 60 vCPUs (AMD EPYC).", "r²SCAN+rVV10 single point of a slab in our DFT code, 3 runs (48 to 125 atoms): 66 to 296 s each on 16 vCPUs (AMD EPYC, Intel Xeon)."]}